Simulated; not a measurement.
{"material": "amorphous Ge₂₁Se₇₉", "family": "chalcogenide glasses", "design": {"Ge": 21, "As": 0, "Sb": 0, "Si": 0, "Ga": 0, "chalcogens": {"Se": 100}}, "nominal_atomic_percent": {"Ge": 21, "Se": 79.0}, "method": "One small cell of this glass, which a learned potential quenched from the melt. r²SCAN-D3 in the DFT code relaxed the atoms without spin, in a cell whose volume the potential had set, and HSE06 was run on the result. A gap lies between a cell's highest filled and lowest empty levels at Γ. The gap without tail states leaves about four orbitals per hundred atoms out of each band. The formation energy is from the elements' crystals, with no correction. The quench is many orders of magnitude faster than any real melt's, and the glass has no hydrogen or pores, so a deposited film may be denser or lighter. This composition may crystallise or unmix when it is really melted. In tests r²SCAN-D3 lowered the potential's resting cells by 20 to 75 meV/atom, so the potential's structures are approximate.", "check_against_measurements": "None of these values has been checked against measurements.", "atoms_in_the_cell": {"Ge": 17, "Se": 64}, "shows_crystalline_order": false, "formation_energy_ev_per_atom": -0.097, "r2scan_gap_ev": 0.365, "r2scan_gap_without_tail_states_ev": 1.812, "hse06_gap_ev": 0.577, "hse06_gap_without_tail_states_ev": 2.426, "relaxation": {"converged": true, "steps": 15, "energy_change_ev": -3.151, "largest_force_left_ev_per_angstrom": 0.056}, "structure_from_the_learned_potential": {"cubic_cell_side_angstrom": 13.831, "positions_angstrom": {"Ge": [[0.83, 0.994, 9.008], [11.556, 2.125, 8.129], [11.912, 3.622, 1.013], [3.061, 13.523, 6.613], [9.095, 11.708, 12.554], [6.001, 13.033, 13.603], [5.474, 5.048, 6.727], [13.656, 0.52, 0.476], [8.857, 4.61, 13.491], [0.645, 11.812, 4.545], [6.113, 12.425, 7.186], [11.56, 10.946, 4.725], [8.845, 6.95, 7.082], [5.902, 2.631, 13.09], [2.82, 5.32, 4.468], [2.965, 0.458, 12.122], [8.529, 3.545, 7.845]], "Se": [[6.519, 0.102, 5.396], [1.663, 1.844, 13.576], [2.382, 8.332, 2.662], [5.321, 10.252, 6.528], [10.674, 5.486, 12.231], [12.514, 13.121, 4.633], [3.637, 6.157, 7.786], [3.851, 12.263, 12.99], [4.534, 3.767, 4.956], [10.589, 12.551, 0.387], [9.487, 12.613, 6.738], [5.478, 9.802, 10.343], [9.642, 5.436, 8.678], [4.502, 13.534, 8.482], [2.626, 9.181, 0.47], [8.037, 12.336, 8.557], [8.314, 9.289, 4.422], [2.78, 7.249, 5.871], [6.709, 7.881, 9.7], [5.259, 4.781, 0.059], [11.846, 0.123, 12.777], [7.483, 13.257, 11.755], [9.047, 3.146, 5.556], [8.143, 2.689, 12.319], [9.761, 10.74, 3.171], [0.423, 12.128, 1.074], [6.796, 11.38, 1.279], [6.23, 3.51, 8.367], [3.668, 9.773, 8.934], [11.283, 2.424, 5.763], [11.836, 3.311, 12.489], [0.786, 4.075, 4.615], [10.563, 7.442, 5.469], [9.722, 4.159, 1.825], [11.359, 9.193, 11.749], [13.479, 9.677, 4.155], [1.703, 13.144, 10.439], [8.423, 8.862, 8.438], [1.183, 7.836, 13.038], [1.725, 8.643, 10.828], [5.713, 1.153, 1.1], [0.747, 3.086, 10.124], [12.485, 6.717, 6.605], [3.198, 6.155, 2.276], [1.726, 11.549, 6.638], [12.856, 8.369, 8.263], [6.202, 10.345, 4.293], [13.447, 5.437, 1.29], [4.617, 1.923, 11.196], [6.961, 6.585, 5.684], [7.886, 9.92, 13.536], [7.11, 6.204, 13.403], [12.879, 4.028, 8.799], [9.498, 7.9, 12.263], [0.533, 7.058, 9.558], [1.995, 12.658, 2.776], [9.482, 1.899, 9.222], [13.171, 5.669, 3.629], [12.522, 0.055, 8.7], [4.302, 13.749, 4.564], [1.656, 1.57, 6.834], [12.677, 1.746, 2.27], [10.373, 11.047, 10.659], [10.884, 10.716, 6.999]]}}, "structure_relaxed_by_dft": {"cubic_cell_side_angstrom": 13.831, "positions_angstrom": {"Ge": [[1.145, 1.09, 9.267], [11.822, 2.19, 8.289], [11.722, 3.617, 1.003], [3.16, 13.59, 6.608], [9.082, 12.073, 12.404], [6.194, 13.282, 13.725], [5.464, 4.687, 6.742], [13.572, 0.52, 0.532], [8.873, 4.918, 13.467], [0.52, 11.699, 4.588], [6.373, 12.355, 6.666], [11.437, 10.66, 4.732], [8.641, 6.888, 7.179], [5.969, 2.937, 13.177], [2.772, 5.27, 4.51], [3.058, 0.509, 12.457], [8.553, 3.28, 7.979]], "Se": [[6.412, 0.115, 4.914], [1.655, 1.839, 0.019], [1.466, 7.958, 2.437], [5.747, 10.129, 6.059], [10.797, 5.656, 12.309], [12.286, 12.87, 4.418], [3.629, 5.65, 7.914], [3.989, 12.407, 13.485], [4.537, 3.71, 4.77], [10.275, 13.446, 0.114], [9.984, 12.921, 6.712], [5.25, 9.485, 10.325], [9.254, 5.358, 8.842], [4.743, 12.998, 8.245], [1.726, 8.926, 0.321], [8.145, 12.904, 8.122], [8.349, 8.704, 3.622], [2.943, 7.01, 6.146], [6.602, 7.679, 9.802], [5.517, 4.941, 0.565], [12.152, 0.119, 12.504], [7.219, 13.319, 11.568], [9.192, 2.616, 5.787], [8.039, 3.131, 12.114], [10.004, 10.192, 2.888], [0.263, 12.093, 1.048], [7.551, 12.056, 1.336], [6.225, 2.917, 8.14], [3.419, 9.637, 8.844], [11.476, 3.041, 6.065], [11.648, 3.399, 12.483], [0.848, 3.877, 4.57], [10.596, 7.323, 5.788], [9.545, 4.195, 1.808], [11.294, 9.467, 11.454], [13.493, 9.475, 4.619], [2.038, 13.201, 10.635], [8.245, 8.803, 8.483], [13.774, 8.327, 12.866], [1.707, 9.221, 10.394], [5.968, 1.454, 1.159], [0.695, 2.952, 10.634], [12.346, 6.353, 6.974], [3.148, 6.238, 2.38], [1.655, 11.75, 6.659], [13.097, 8.214, 8.292], [6.334, 9.912, 3.836], [13.276, 5.381, 1.377], [4.541, 2.071, 11.446], [6.985, 6.154, 5.656], [8.242, 10.178, 13.567], [7.086, 6.48, 13.55], [13.227, 4.0, 8.982], [9.318, 8.379, 11.88], [0.64, 7.176, 9.909], [1.914, 12.21, 2.716], [9.793, 1.893, 9.463], [13.114, 5.402, 3.698], [12.922, 0.132, 8.578], [4.136, 13.689, 4.406], [2.328, 1.853, 7.332], [12.361, 1.671, 2.225], [10.416, 11.463, 10.513], [10.619, 10.619, 6.943]]}}, "run_times": ["a learned potential's quench at 0.5 K/ps in LAMMPS, 4 melts to a run, 4 runs (400 atoms): 3,843 to 6,762 s each on 4 vCPUs (AMD EPYC, Intel Xeon).", "a learned potential's quench of 6 small cells in LAMMPS (81 atoms): 235 s on 4 vCPUs (AMD EPYC).", "r²SCAN-D3 relaxation, 6 runs (81 atoms): 232 to 844 s each on 16 vCPUs (AMD EPYC, Intel Xeon).", "r²SCAN-D3 single point, 6 runs (81 atoms): 10 to 32 s each on 16 vCPUs (AMD EPYC, Intel Xeon).", "HSE06 single point, 6 runs (81 atoms): 27 to 112 s each on 16 vCPUs (AMD EPYC, Intel Xeon)."]}